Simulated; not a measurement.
{"series": "Wet etching by two HF, with 3 further water molecules: Si(NH₂)₃ bound to N", "what_changes": "the group that leaves", "about": "These values are gathered from the members' own records, and the series may have further members that aren't given here. A pair of members is compared in the methods that have both. The methods disagree on it if two put it in opposite orders, each by more than any stated margin, and it's otherwise too close to tell if one is within that margin. Signs are counted likewise. A percentage is null where the mean size is within the margin. Agreement between methods doesn't show that they're right.", "quantities": [{"quantity": "the free-energy barrier at 25 °C, in kJ/mol, as the largest rise from the separate reactants, their complex or an intermediate", "methods_and_checks": ["Each cluster is a free molecule, whose name gives the bond that breaks after a dash, or as atoms 1 and 2 of its SMILES, and one step's rate isn't a film's etch rate. The functionals' values are def2-TZVPD single points by PySCF 2.15.1, in SMD water unless another continuum is named, on B3LYP-D4's structures, which a learned potential proposed, and with B3LYP-D4's vibrations. Any CCSD(T) is Psi4 1.11's DLPNO, with MP2's correction to the basis limit and ωB97M-V's solvation. The separate reactants are the cluster alone, and the etchant with its waters, each at 1 mol/L but for water, which is pure. Every method's barrier is along the path whose top is the lowest found by ωB97M-V, though it may start from a minimum beside that path, and every method's highest free energy is on that same path, which needn't be the lowest by the other methods. These calculations missed their check against measurements. ωB97M-V's barriers are 13 kJ/mol (17%) off on average for molecules in water, and order 49 of 53 clearly different pairs rightly, but its differences are about as far off as the measured ones are large. Against films' etch rates it's 27 kJ/mol (30%) off for Si, Ge and their compounds, and 44 (54%) too low for metals' oxides. It orders only 24 of 35 clear pairs of films rightly, and wrongly makes nitride faster than silica in dilute HF, and Ge slower than Si in H₂O₂.", "The etchant's parts start together, and the cost of bringing them together from a dilute bath is left out."]}, {"quantity": "the path's highest free energy above the separate reactants at 25 °C, in kJ/mol", "methods_and_checks": ["Each cluster is a free molecule, whose name gives the bond that breaks after a dash, or as atoms 1 and 2 of its SMILES, and one step's rate isn't a film's etch rate. The functionals' values are def2-TZVPD single points by PySCF 2.15.1, in SMD water unless another continuum is named, on B3LYP-D4's structures, which a learned potential proposed, and with B3LYP-D4's vibrations. Any CCSD(T) is Psi4 1.11's DLPNO, with MP2's correction to the basis limit and ωB97M-V's solvation. The separate reactants are the cluster alone, and the etchant with its waters, each at 1 mol/L but for water, which is pure. Every method's barrier is along the path whose top is the lowest found by ωB97M-V, though it may start from a minimum beside that path, and every method's highest free energy is on that same path, which needn't be the lowest by the other methods. These calculations missed their check against measurements. ωB97M-V's barriers are 13 kJ/mol (17%) off on average for molecules in water, and order 49 of 53 clearly different pairs rightly, but its differences are about as far off as the measured ones are large. Against films' etch rates it's 27 kJ/mol (30%) off for Si, Ge and their compounds, and 44 (54%) too low for metals' oxides. It orders only 24 of 35 clear pairs of films rightly, and wrongly makes nitride faster than silica in dilute HF, and Ge slower than Si in H₂O₂.", "The etchant's parts start together, and the cost of bringing them together from a dilute bath is left out."], "members": [{"member": "Si(NH₂)₃–NH₂", "ωB97M-V": -2.4, "PBE0-D3(BJ)": -0.2, "r²SCAN-D4": -5.7, "LC-ωPBE-D3(BJ)": -1.8, "CCSD(T)": 3.2, "ωB97M-V in C-PCM": 3.1}, {"member": "Si(NH₂)₃–NHSiH₃", "PBE0-D3(BJ)": 9.8, "r²SCAN-D4": 5.8, "LC-ωPBE-D3(BJ)": 5.8, "ωB97M-V in C-PCM": 11.4}, {"member": "Si(NH₂)₃–N(SiH₃)₂", "ωB97M-V": -4.2, "PBE0-D3(BJ)": 3.4, "r²SCAN-D4": -2.9, "LC-ωPBE-D3(BJ)": -4.4, "ωB97M-V in C-PCM": 5.3}]}]}